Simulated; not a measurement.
{"series": "Clusters of 2 atoms on TiN(111), with a full layer of NH in the places of the next N", "what_changes": "the metal", "about": "These values are gathered from the members' own records, and the series may have further members that aren't given here. A pair of members is compared in the methods that have both. The methods disagree on it if two put it in opposite orders, each by more than any stated margin, and it's otherwise too close to tell if one is within that margin. Signs are counted likewise. A percentage is null where the mean size is within the margin. Agreement between methods doesn't show that they're right.", "quantities": [{"quantity": "heaped less flat, for the whole cluster (positive if flat is lower), in eV", "methods_and_checks": ["Slab DFT in our DFT code, on the lowest flat and heaped clusters that a search with learned potentials and DFT found. Each semilocal method relaxed those, and any hybrid's or VASP's values are single points. A positive binding is a gain. One that breaks or much stretches a bond of the slab counts as reacted, and is used only where no other was found, or where most clusters react. A cluster is heaped if an atom sits on top of others, or stands over 1.2 Å above one and clearly further from the slab, so an upright one counts. Any other is called flat, and can be tilted, puckered or even three-dimensional. Either may be a saddle. This method missed our own marks against measurements. In r²SCAN+rVV10, dimers' binding on metals had a median error of 47% (0.09 eV; always guessing the measured median gives 34%), too strong in 6 of 14, with the right sign in 10 of 11 changes over 0.1 eV. Lone atoms' binding, nearly all on metals, had a median error of 26% (0.53 eV; always guessing the measured median gives 15%), too strong in 21 of 26, with the right sign in 48 of 62 changes over 0.1 eV. Whether the flat cluster of six is the lower gave the observed wetting in 50 of 59 pairs, and wrongly said 'wets' in 9 and 'does not wet' in 0, while guessing that metals alone are wetted gets 50. No nitride, silica or passivated face was among these. The search can miss a form's lowest cluster, and the slab, its mesh or a sheet's cell can be too small. A search of twice the effort from another seed, on 25 random pairs whose surface mostly stays intact, ended over 0.1 eV lower for 8 of 129 structures and as much higher for 1 (by at most 1.2 eV, or 11% of that one's binding against free atoms). It found 6 forms that the first hadn't, and missed 3. With a denser mesh (and a metal one layer thicker) or a wider sheet, the binding per atom of 12 clusters of four against free atoms moved by at most 0.09 eV (2%). Heaped less flat moved by at most 0.11 eV (10% of its mean size), but for one case whose new search missed the lowest heap, by 2.0 eV."], "members": [{"member": "Ag", "note": "Its own record lists doubts.", "r²SCAN+rVV10": -0.3, "RPBE": -0.01, "PBEsol": -0.37}, {"member": "Al", "note": "Its own record lists doubts.", "r²SCAN+rVV10": 1.45, "RPBE": 0.99, "PBEsol": 1.68}, {"member": "Au", "note": "Its own record lists doubts.", "r²SCAN+rVV10": -0.26, "RPBE": -0.1, "PBEsol": -0.44}, {"member": "Co", "note": "A reacted structure lies 1.0 eV lower in r²SCAN+rVV10. Its own record lists doubts.", "r²SCAN+rVV10": 1.22}, {"member": "Cu", "note": "Its own record lists doubts.", "r²SCAN+rVV10": 0.04, "RPBE": -0.59, "PBEsol": 0.44}, {"member": "Fe", "note": "A reacted structure lies 1.3 eV lower in r²SCAN+rVV10. Its own record lists doubts.", "r²SCAN+rVV10": 0.95}, {"member": "In", "r²SCAN+rVV10": 0.91, "RPBE": 0.37, "PBEsol": 0.96}, {"member": "Mg", "note": "Its own record lists doubts.", "r²SCAN+rVV10": 1.11, "RPBE": 0.58, "PBEsol": 1.21}, {"member": "Mn", "note": "A reacted structure lies 1.4 eV lower in r²SCAN+rVV10. Its own record lists doubts.", "r²SCAN+rVV10": 1.31, "RPBE": 0.42}, {"member": "Mo", "note": "A reacted structure lies 2.0 eV lower in r²SCAN+rVV10. Its own record lists doubts.", "r²SCAN+rVV10": 0.48, "RPBE": 0.28, "PBEsol": 1.22}, {"member": "Nb", "note": "A reacted structure lies 2.0 eV lower in r²SCAN+rVV10. Its own record lists doubts.", "r²SCAN+rVV10": 2.43, "RPBE": 2.25, "PBEsol": 3.17}, {"member": "Pt", "note": "A reacted structure lies 1.0 eV lower in r²SCAN+rVV10. Its own record lists doubts.", "r²SCAN+rVV10": -0.65, "RPBE": -0.3, "PBEsol": -0.71}, {"member": "Ru", "note": "A reacted structure lies 2.8 eV lower in r²SCAN+rVV10. Its own record lists doubts.", "r²SCAN+rVV10": -0.49, "RPBE": -0.75, "PBEsol": -0.19}, {"member": "Sn", "note": "Its own record lists doubts.", "r²SCAN+rVV10": 0.58, "RPBE": 0.26, "PBEsol": 0.98}, {"member": "W", "note": "A reacted structure lies 3.2 eV lower in r²SCAN+rVV10. Its own record lists doubts.", "r²SCAN+rVV10": 1.12, "RPBE": 0.84, "PBEsol": 1.79}], "agreement": {"margin": 0.05, "RPBE against r²SCAN+rVV10": {"on_each_member's_sign": {"agree": 11, "disagree": 0, "too_close_to_tell": 2}, "on_each_pair's_order": {"agree": 68, "disagree": 6, "too_close_to_tell": 4}, "mean_difference": -0.268, "mean_absolute_difference_as_percent_of_the_mean_size": 45.7, "mean_absolute_difference_in_changes_between_members_as_percent_of_their_mean_size": 39.8}, "PBEsol against r²SCAN+rVV10": {"on_each_member's_sign": {"agree": 11, "disagree": 0, "too_close_to_tell": 1}, "on_each_pair's_order": {"agree": 57, "disagree": 5, "too_close_to_tell": 4}, "mean_difference": 0.277, "mean_absolute_difference_as_percent_of_the_mean_size": 40.1, "mean_absolute_difference_in_changes_between_members_as_percent_of_their_mean_size": 35.6}}}, {"quantity": "binding per atom, against lone adatoms, in eV", "methods_and_checks": ["Slab DFT in our DFT code, on the lowest flat and heaped clusters that a search with learned potentials and DFT found. Each semilocal method relaxed those, and any hybrid's or VASP's values are single points. A positive binding is a gain. One that breaks or much stretches a bond of the slab counts as reacted, and is used only where no other was found, or where most clusters react. A cluster is heaped if an atom sits on top of others, or stands over 1.2 Å above one and clearly further from the slab, so an upright one counts. Any other is called flat, and can be tilted, puckered or even three-dimensional. Either may be a saddle. This method missed our own marks against measurements. In r²SCAN+rVV10, dimers' binding on metals had a median error of 47% (0.09 eV; always guessing the measured median gives 34%), too strong in 6 of 14, with the right sign in 10 of 11 changes over 0.1 eV. Lone atoms' binding, nearly all on metals, had a median error of 26% (0.53 eV; always guessing the measured median gives 15%), too strong in 21 of 26, with the right sign in 48 of 62 changes over 0.1 eV. Whether the flat cluster of six is the lower gave the observed wetting in 50 of 59 pairs, and wrongly said 'wets' in 9 and 'does not wet' in 0, while guessing that metals alone are wetted gets 50. No nitride, silica or passivated face was among these. The search can miss a form's lowest cluster, and the slab, its mesh or a sheet's cell can be too small. A search of twice the effort from another seed, on 25 random pairs whose surface mostly stays intact, ended over 0.1 eV lower for 8 of 129 structures and as much higher for 1 (by at most 1.2 eV, or 11% of that one's binding against free atoms). It found 6 forms that the first hadn't, and missed 3. With a denser mesh (and a metal one layer thicker) or a wider sheet, the binding per atom of 12 clusters of four against free atoms moved by at most 0.09 eV (2%). Heaped less flat moved by at most 0.11 eV (10% of its mean size), but for one case whose new search missed the lowest heap, by 2.0 eV."], "members": [{"member": "Ag", "note": "Its own record lists doubts.", "r²SCAN+rVV10": 0.71, "RPBE": 0.5, "PBEsol": 0.67}, {"member": "Al", "note": "Its own record lists doubts.", "r²SCAN+rVV10": -0.16, "RPBE": -0.13, "PBEsol": -0.12}, {"member": "Au", "note": "Its own record lists doubts.", "r²SCAN+rVV10": 0.32, "RPBE": 0.2, "PBEsol": 0.33}, {"member": "Co", "note": "A reacted structure lies 1.0 eV lower in r²SCAN+rVV10. Its own record lists doubts.", "r²SCAN+rVV10": 0.07}, {"member": "Cu", "note": "Its own record lists doubts.", "r²SCAN+rVV10": 0.05, "RPBE": 0.35, "PBEsol": 0.04}, {"member": "Fe", "note": "A reacted structure lies 1.3 eV lower in r²SCAN+rVV10. Its own record lists doubts.", "r²SCAN+rVV10": 0.01}, {"member": "In", "r²SCAN+rVV10": -0.12, "RPBE": -0.13, "PBEsol": -0.11}, {"member": "Ir", "note": "A reacted structure lies 2.8 eV lower in r²SCAN+rVV10. Its own record lists doubts.", "r²SCAN+rVV10": 0.43, "RPBE": 0.62, "PBEsol": -0.02}, {"member": "Mg", "note": "Its own record lists doubts.", "r²SCAN+rVV10": 0.04, "RPBE": 0.08, "PBEsol": 0.08}, {"member": "Mn", "note": "A reacted structure lies 1.4 eV lower in r²SCAN+rVV10. Its own record lists doubts.", "r²SCAN+rVV10": 0.08, "RPBE": 0.07}, {"member": "Mo", "note": "A reacted structure lies 2.0 eV lower in r²SCAN+rVV10. Its own record lists doubts.", "r²SCAN+rVV10": 0.17, "RPBE": 0.17, "PBEsol": 0.11}, {"member": "Nb", "note": "A reacted structure lies 2.0 eV lower in r²SCAN+rVV10. Its own record lists doubts.", "r²SCAN+rVV10": 0.26, "RPBE": 0.14, "PBEsol": 0.15}, {"member": "Pd", "note": "Its flat form's atoms differ in height by 1.0 Å, so that form isn't a level layer. Its own record lists doubts.", "r²SCAN+rVV10": 0.27, "RPBE": 0.36, "PBEsol": 0.29}, {"member": "Pt", "note": "A reacted structure lies 1.0 eV lower in r²SCAN+rVV10. Its own record lists doubts.", "r²SCAN+rVV10": 0.81, "RPBE": 0.83, "PBEsol": 0.66}, {"member": "Ru", "note": "A reacted structure lies 2.8 eV lower in r²SCAN+rVV10. Its own record lists doubts.", "r²SCAN+rVV10": -0.13, "RPBE": -0.03, "PBEsol": -0.56}, {"member": "Sb", "note": "In RPBE a structure is from another search. Its own record lists doubts.", "r²SCAN+rVV10": 1.18, "RPBE": 1.35, "PBEsol": 0.78}, {"member": "Sn", "note": "Its own record lists doubts.", "r²SCAN+rVV10": -0.27, "RPBE": -0.26, "PBEsol": -0.27}, {"member": "Ta", "note": "The surface reacts, and a lower structure may well have been missed.", "r²SCAN+rVV10": 0.07, "RPBE": 0.07, "PBEsol": 0.27}, {"member": "Ti", "note": "The surface reacts, and a lower structure may well have been missed.", "r²SCAN+rVV10": -0.06, "RPBE": -0.16, "PBEsol": 0.02}, {"member": "W", "note": "A reacted structure lies 3.2 eV lower in r²SCAN+rVV10. Its own record lists doubts.", "r²SCAN+rVV10": 0.42, "RPBE": 0.4, "PBEsol": 0.33}, {"member": "Zn", "note": "Its own record lists doubts.", "r²SCAN+rVV10": 0.06, "PBEsol": 0.08}], "agreement": {"margin": 0.04, "RPBE against r²SCAN+rVV10": {"on_each_member's_sign": {"agree": 16, "disagree": 0, "too_close_to_tell": 2}, "on_each_pair's_order": {"agree": 130, "disagree": 6, "too_close_to_tell": 17}, "mean_difference": 0.02, "mean_absolute_difference_as_percent_of_the_mean_size": 27.7, "mean_absolute_difference_in_changes_between_members_as_percent_of_their_mean_size": 32.5}, "PBEsol against r²SCAN+rVV10": {"on_each_member's_sign": {"agree": 14, "disagree": 0, "too_close_to_tell": 4}, "on_each_pair's_order": {"agree": 121, "disagree": 11, "too_close_to_tell": 21}, "mean_difference": -0.0733, "mean_absolute_difference_as_percent_of_the_mean_size": 39.1, "mean_absolute_difference_in_changes_between_members_as_percent_of_their_mean_size": 45.1}}}, {"quantity": "energy per atom over the bulk metal, in eV", "methods_and_checks": ["Slab DFT in our DFT code, on the lowest flat and heaped clusters that a search with learned potentials and DFT found. Each semilocal method relaxed those, and any hybrid's or VASP's values are single points. A positive binding is a gain. One that breaks or much stretches a bond of the slab counts as reacted, and is used only where no other was found, or where most clusters react. A cluster is heaped if an atom sits on top of others, or stands over 1.2 Å above one and clearly further from the slab, so an upright one counts. Any other is called flat, and can be tilted, puckered or even three-dimensional. Either may be a saddle. This method missed our own marks against measurements. In r²SCAN+rVV10, dimers' binding on metals had a median error of 47% (0.09 eV; always guessing the measured median gives 34%), too strong in 6 of 14, with the right sign in 10 of 11 changes over 0.1 eV. Lone atoms' binding, nearly all on metals, had a median error of 26% (0.53 eV; always guessing the measured median gives 15%), too strong in 21 of 26, with the right sign in 48 of 62 changes over 0.1 eV. Whether the flat cluster of six is the lower gave the observed wetting in 50 of 59 pairs, and wrongly said 'wets' in 9 and 'does not wet' in 0, while guessing that metals alone are wetted gets 50. No nitride, silica or passivated face was among these. The search can miss a form's lowest cluster, and the slab, its mesh or a sheet's cell can be too small. A search of twice the effort from another seed, on 25 random pairs whose surface mostly stays intact, ended over 0.1 eV lower for 8 of 129 structures and as much higher for 1 (by at most 1.2 eV, or 11% of that one's binding against free atoms). It found 6 forms that the first hadn't, and missed 3. With a denser mesh (and a metal one layer thicker) or a wider sheet, the binding per atom of 12 clusters of four against free atoms moved by at most 0.09 eV (2%). Heaped less flat moved by at most 0.11 eV (10% of its mean size), but for one case whose new search missed the lowest heap, by 2.0 eV."], "members": [{"member": "Ag", "note": "Its own record lists doubts.", "r²SCAN+rVV10": 1.79, "RPBE": 1.18, "PBEsol": 1.71}, {"member": "Al", "note": "Its own record lists doubts.", "r²SCAN+rVV10": 0.34, "RPBE": 0.45, "PBEsol": 0.17}, {"member": "Au", "note": "Its own record lists doubts.", "r²SCAN+rVV10": 1.79, "RPBE": 1.13, "PBEsol": 1.67}, {"member": "Co", "note": "A reacted structure lies 1.0 eV lower in r²SCAN+rVV10. Its own record lists doubts.", "r²SCAN+rVV10": 1.79}, {"member": "Cu", "note": "Its own record lists doubts.", "r²SCAN+rVV10": 2.01, "RPBE": 1.66, "PBEsol": 1.68}, {"member": "Fe", "note": "A reacted structure lies 1.3 eV lower in r²SCAN+rVV10. Its own record lists doubts.", "r²SCAN+rVV10": 2.0}, {"member": "Ir", "note": "A reacted structure lies 2.8 eV lower in r²SCAN+rVV10. Its own record lists doubts.", "r²SCAN+rVV10": 4.14, "RPBE": 3.54, "PBEsol": 3.96}, {"member": "Mg", "note": "Its own record lists doubts.", "r²SCAN+rVV10": 0.11, "RPBE": 0.37, "PBEsol": 0.03}, {"member": "Mo", "note": "A reacted structure lies 2.0 eV lower in r²SCAN+rVV10. Its own record lists doubts.", "r²SCAN+rVV10": 3.24, "RPBE": 3.02, "PBEsol": 2.84}, {"member": "Nb", "note": "A reacted structure lies 2.0 eV lower in r²SCAN+rVV10. Its own record lists doubts.", "r²SCAN+rVV10": 2.1, "RPBE": 2.02, "PBEsol": 1.8}, {"member": "Pd", "note": "Its flat form's atoms differ in height by 1.0 Å, so that form isn't a level layer. Its own record lists doubts.", "r²SCAN+rVV10": 2.67, "RPBE": 2.21, "PBEsol": 2.57}, {"member": "Pt", "note": "A reacted structure lies 1.0 eV lower in r²SCAN+rVV10. Its own record lists doubts.", "r²SCAN+rVV10": 3.1, "RPBE": 2.55, "PBEsol": 3.1}, {"member": "Ru", "note": "A reacted structure lies 2.8 eV lower in r²SCAN+rVV10. Its own record lists doubts.", "r²SCAN+rVV10": 3.87, "RPBE": 3.53, "PBEsol": 3.87}, {"member": "Ta", "note": "The surface reacts, and a lower structure may well have been missed.", "r²SCAN+rVV10": -0.12, "RPBE": -0.15, "PBEsol": -0.15}, {"member": "Ti", "note": "The surface reacts, and a lower structure may well have been missed.", "r²SCAN+rVV10": -0.9, "RPBE": -0.74, "PBEsol": -0.98}, {"member": "W", "note": "A reacted structure lies 3.2 eV lower in r²SCAN+rVV10. Its own record lists doubts.", "r²SCAN+rVV10": 3.83, "RPBE": 3.52, "PBEsol": 3.33}, {"member": "Zn", "note": "Its own record lists doubts.", "r²SCAN+rVV10": 1.41, "PBEsol": 1.37}], "agreement": {"margin": 0.04, "PBEsol against r²SCAN+rVV10": {"on_each_member's_sign": {"agree": 14, "disagree": 0, "too_close_to_tell": 1}, "on_each_pair's_order": {"agree": 100, "disagree": 1, "too_close_to_tell": 4}, "mean_difference": -0.161, "mean_absolute_difference_as_percent_of_the_mean_size": 7.7, "mean_absolute_difference_in_changes_between_members_as_percent_of_their_mean_size": 9.3}, "RPBE against r²SCAN+rVV10": {"on_each_member's_sign": {"agree": 14, "disagree": 0}, "on_each_pair's_order": {"agree": 87, "disagree": 0, "too_close_to_tell": 4}, "mean_difference": -0.263, "mean_absolute_difference_as_percent_of_the_mean_size": 15.8, "mean_absolute_difference_in_changes_between_members_as_percent_of_their_mean_size": 19.0}}}]}